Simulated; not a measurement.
{"subject": "Diffusion of Al along the coincidence interface of Cu(111) with bcc Ta(110)", "series": ["Solutes and the host's own atoms diffusing along the coincidence interface of Cu(111) with bcc Ta(110), in which the moving element changes", "Diffusion of Al along interfaces of Cu (fcc), in which the liner or cap changes"], "method": "Plane-wave PAW r²SCAN, at a cutoff of 450 eV, with no spin–orbit coupling, zero-point energy, tunnelling or entropy. The periodic cell has 138 sites and one defect, 8.8 Å from its images. Its size is fixed, as are the atoms at its second interface, 14.7 Å away through the Cu and 9.3 Å on the other side. The perfect crystal's cell has 108 sites, and meshes that are about as dense. A learned potential proposed the defect's forms and the hops between them, some of several atoms at once, from 4.5 Å into the Cu, where heights are negative, to 1.0 Å beyond the interface. The guest wasn't tried on the sites of the Ta or inside that, where it may lie lower. An optimiser of ours then relaxed on r²SCAN's forces the forms that might be lowest, and the forms and saddles of the lowest routes, aiming at 0.03 eV/Å, on 5 k-points and with a Gaussian smearing of 0.25 eV. Those runs had no spin. It passed by those of the host's hops that the potential, corrected by the case's DFT results, put about 0.3 eV or more under their route's top. For some lesser hop it found only a path that stays under the route's top, and no saddle. Hops in which atoms pass from site to site in a ring round the cell were left out. Each relaxed hop was traced from end to end, in steps that move no atom by more than about 1 Å, so a short one may have no points but its ends and its top. No frequencies were calculated. Each energy is a single point on 31 k-points, with a search for lower electronic states, extrapolated from a smearing of 0.15 eV. There the program solves a few k-points and interpolates to the rest, and the search's trials take a coarser mesh. The other methods are such single points on r²SCAN's deciding structures, on 31 k-points, scaled to their own volume of Cu: PBEsol (360 eV, lengths × 0.9964) and RPBE (360 eV, lengths × 1.0269). Lengths, charges and moments are r²SCAN's. A route is a chain of hops that carries Al on without end, at least partly along the named direction, and its migration barrier is its highest point over that defect's lowest form. A guest and its vacancy or extra atom travel together, within about half the cell's width, so routes on which they part are left out. Each activation energy counts from the lowest state in its own cell, so where the interface binds the mover it can have a higher one than the crystal and still carry more. An activation energy adds the cost of forming that defect from the lowest state of Al in the same cell, with the host's atoms taken from or given to the perfect crystal.", "known_errors": "In random cases without a gap, a second search, twice as hard and on another potential, changed the easiest direction's value by 0.03 eV on average (2% of the mean value), and by over 0.1 eV in 4 of 32, and the other direction's by 0.02 eV on average (1% of the mean value), and by over 0.1 eV in 3 of 32. In tests, mostly of metals' grain boundaries, a new search in a cell of about twice the area changed the easiest direction's value by 0.15 eV on average (8% of the mean value), and by over 0.1 eV in 7 of 12, and the other direction's by 0.13 eV on average (6% of the mean value), and by over 0.1 eV in 3 of 11. One ordered boundary or interface at 0 K isn't a real one, which is more disordered and has many routes.", "lab_check": "This sort missed its lab check, of activation energies along wires' interfaces. Differences between liners or caps were off by 0.39 eV, or 128% of their measured size. Real liners and caps are often amorphous, and ours are crystals.", "clean_interface": {"method": "r²SCAN", "surface_cells_of_wire_and_partner": [14, 10], "angle_between_their_shortest_lattice_vectors_deg": 10.2, "wire_strain_percent": 0, "partner_principal_strains_percent": [3.1, -2.7], "wire_thickness_A": 14.7, "partner_thickness_A": 9.2, "wire_atoms_in_a_full_layer": 14, "wire_atoms_added_at_the_interface": 0, "wires_outer_layers": [{"atoms": 14, "spacing_from_the_partners_first_layer_A": 2.31}], "pairs_across_the_interface": {"Cu-Ta": {"shortest_A": 2.53, "within_3.62_A": {"pairs_per_nm2": 58.1, "mean_A": 2.99}}}, "work_of_separation_J_m2": 3.49, "work_of_parting_one_layer_within_the_wire_J_m2": 3.08, "found_by": "learned potentials' searches over translations and the number of the wire's atoms, with the lowest forms relaxed in r²SCAN. The orientation and termination were chosen, and the interface was kept sharp."}, "doubts": ["Some of these results are doubtful; see the notes after them."], "in_the_perfect_crystal": [{"defect": "Al on a site", "searched": {"PET-MAD": {"starts": 5, "forms": 1}, "r²SCAN": {"forms": 1}}, "forms": [{"form": "A", "Al": {"neighbours_A": {"Cu": [2.54, 2.54, 2.54, 2.54, 2.54, 2.54, 2.54, 2.55, 2.55, 2.55, 2.55, 2.55]}, "next_atom_beyond_those_A": 3.58, "Voronoi_volume_A3": 11.7, "from_the_nearest_Cu_site_A": 0.0, "Bader_charge_e": 1.75}, "over_the_lowest_form_eV": {"r²SCAN": 0.0}}], "lowest_form_over_the_lowest_state_of_Al_here_eV": {"r²SCAN": 0.0, "PBEsol": 0.0, "RPBE": 0.0}}, {"defect": "Al in place of Cu, with one Cu vacancy", "searched": {"PET-MAD": {"starts": 20, "forms": 8, "paths": 22}, "r²SCAN": {"forms": 8, "paths": 2, "further_tops_looked_at": 5}}, "forms": [{"form": "A", "Al": {"neighbours_A": {"Cu": [2.51, 2.51, 2.51, 2.51, 2.53, 2.53, 2.57, 2.57, 2.57, 2.57, 2.6]}, "next_atom_beyond_those_A": 3.49, "Voronoi_volume_A3": 12.6, "from_the_nearest_Cu_site_A": 0.07, "Bader_charge_e": 1.7}, "emptiest_Cu_site_before_it_was_emptied": {"neighbours_A": {"Cu": [2.53, 2.53, 2.53, 2.53, 2.53, 2.53, 2.53, 2.53, 2.53, 2.53, 2.53, 2.53]}, "next_atom_beyond_those_A": 3.58, "Voronoi_volume_A3": 11.4}, "nearest_atom_to_that_site_now_A": 2.46, "Al_to_that_A": 2.46, "over_the_lowest_form_eV": {"r²SCAN": 0.0}}, {"form": "B", "Al": {"neighbours_A": {"Cu": [2.54, 2.54, 2.54, 2.54, 2.54, 2.54, 2.54, 2.54, 2.55, 2.55, 2.55, 2.55]}, "next_atom_beyond_those_A": 3.58, "Voronoi_volume_A3": 11.6, "from_the_nearest_Cu_site_A": 0.02, "Bader_charge_e": 1.76}, "emptiest_Cu_site_before_it_was_emptied": {"neighbours_A": {"Cu": [2.53, 2.53, 2.53, 2.53, 2.53, 2.53, 2.53, 2.53, 2.53, 2.53, 2.53, 2.53]}, "next_atom_beyond_those_A": 3.58, "Voronoi_volume_A3": 11.4}, "nearest_atom_to_that_site_now_A": 2.49, "Al_to_that_A": 3.56, "over_the_lowest_form_eV": {"r²SCAN": 0.02}}], "lowest_form_over_the_lowest_state_of_Al_here_eV": {"r²SCAN": 1.13, "PBEsol": 1.2, "RPBE": 0.98}, "main_hops": [{"hop": 1, "between_forms": ["A", "A"], "atoms_that_move_A": [["Al", 2.38]], "Al_at_the_top": {"neighbours_A": {"Cu": [2.35, 2.35, 2.35, 2.35, 2.73, 2.73, 2.73, 2.73]}, "next_atom_beyond_those_A": 3.31, "Voronoi_volume_A3": 14.5, "Bader_charge_e": 1.72}, "top_over_its_two_ends_eV": {"r²SCAN": [0.68, 0.68]}, "top_over_the_lowest_form_eV": {"r²SCAN": 0.68}}, {"hop": 2, "between_forms": ["A", "B"], "atoms_that_move_A": [["Cu", 2.46]], "Cu_at_the_top": {"neighbours_A": {"Cu": [2.33, 2.34, 2.35, 2.35, 2.7, 2.72, 2.74], "Al": [2.7]}, "next_atom_beyond_those_A": 3.3, "Voronoi_volume_A3": 14.4, "Bader_charge_e": 0.02}, "top_over_its_two_ends_eV": {"r²SCAN": [0.76, 0.74]}, "top_over_the_lowest_form_eV": {"r²SCAN": 0.76}}], "lowest_route_in_any_direction": {"hops_in_a_repeat": 7, "repeat_A": 2.53, "highest_hop": 2, "migration_barrier_eV": {"r²SCAN": 0.76, "PBEsol": 0.78, "RPBE": 0.65}}}, {"defect": "Al as an interstitial, or on a site beside an interstitial Cu atom", "not_calculated": "The learned potential put this defect's forms, and any routes that it found, over 1 eV above another's."}], "at_the_interface": [{"defect": "Al on a site", "searched": {"PET-MAD": {"starts": 44, "forms": 28}, "r²SCAN": {"forms": 8}}, "forms": [{"form": "A", "Al": {"height_A": -1.07, "neighbours_A": {"Cu": [2.5, 2.51, 2.53, 2.54, 2.59, 2.62, 2.65, 2.65, 2.78], "Ta": [2.74, 3.0, 3.1]}, "next_atom_beyond_those_A": 3.25, "Voronoi_volume_A3": 13.4, "from_the_nearest_Cu_site_A": 0.07, "Bader_charge_e": 1.31}, "over_the_lowest_form_eV": {"r²SCAN": 0.0}}, {"form": "B", "Al": {"height_A": -1.09, "neighbours_A": {"Cu": [2.49, 2.5, 2.5, 2.51, 2.52, 2.58, 2.63, 2.73, 2.8], "Ta": [2.77, 2.91, 3.04]}, "next_atom_beyond_those_A": 3.53, "Voronoi_volume_A3": 13.2, "from_the_nearest_Cu_site_A": 0.08, "Bader_charge_e": 1.32}, "over_the_lowest_form_eV": {"r²SCAN": 0.0}}, {"form": "C", "Al": {"height_A": -1.11, "neighbours_A": {"Cu": [2.49, 2.53, 2.53, 2.53, 2.57, 2.58, 2.63, 2.67, 2.69], "Ta": [2.74, 3.02, 3.04]}, "next_atom_beyond_those_A": 3.44, "Voronoi_volume_A3": 13.3, "from_the_nearest_Cu_site_A": 0.16, "Bader_charge_e": 1.34}, "over_the_lowest_form_eV": {"r²SCAN": 0.07}}], "lowest_form_over_the_lowest_state_of_Al_here_eV": {"r²SCAN": 0.0, "PBEsol": 0.0, "RPBE": 0.0}}, {"defect": "Al in place of Cu, with one Cu vacancy", "searched": {"PET-MAD": {"starts": 292, "forms": 227, "paths": 357}, "r²SCAN": {"forms": 19, "paths": 6, "further_tops_looked_at": 2}}, "forms": [{"form": "A", "Al": {"height_A": -1.08, "neighbours_A": {"Cu": [2.47, 2.5, 2.51, 2.51, 2.55, 2.6, 2.68, 2.77], "Ta": [2.71, 2.98]}, "next_atom_beyond_those_A": 3.11, "Voronoi_volume_A3": 13.8, "from_the_nearest_Cu_site_A": 0.12, "Bader_charge_e": 1.28}, "emptiest_Cu_site_before_it_was_emptied": {"height_A": -1.41, "neighbours_A": {"Cu": [2.41, 2.42, 2.43, 2.45, 2.46, 2.49, 2.5, 2.53, 2.62], "Ta": [2.53]}, "next_atom_beyond_those_A": 3.44, "Voronoi_volume_A3": 11.8}, "nearest_atom_to_that_site_now_A": 2.26, "Al_to_that_A": 2.7, "over_the_lowest_form_eV": {"r²SCAN": 0.0}}, {"form": "B", "Al": {"height_A": -1.1, "neighbours_A": {"Cu": [2.47, 2.49, 2.51, 2.51, 2.59, 2.61, 2.64, 2.8], "Ta": [2.71, 3.01]}, "next_atom_beyond_those_A": 3.13, "Voronoi_volume_A3": 13.9, "from_the_nearest_Cu_site_A": 0.14, "Bader_charge_e": 1.27}, "emptiest_Cu_site_before_it_was_emptied": {"height_A": -1.41, "neighbours_A": {"Cu": [2.42, 2.44, 2.44, 2.45, 2.47, 2.48, 2.49, 2.5, 2.63], "Ta": [2.54]}, "next_atom_beyond_those_A": 3.35, "Voronoi_volume_A3": 11.9}, "nearest_atom_to_that_site_now_A": 2.16, "Al_to_that_A": 2.73, "over_the_lowest_form_eV": {"r²SCAN": 0.02}}, {"form": "C", "Al": {"height_A": -1.1, "neighbours_A": {"Cu": [2.45, 2.51, 2.53, 2.53, 2.54, 2.6, 2.68, 2.75], "Ta": [2.71, 3.01, 3.09]}, "next_atom_beyond_those_A": 3.22, "Voronoi_volume_A3": 13.9, "from_the_nearest_Cu_site_A": 0.22, "Bader_charge_e": 1.3}, "emptiest_Cu_site_before_it_was_emptied": {"height_A": -1.41, "neighbours_A": {"Cu": [2.42, 2.44, 2.44, 2.45, 2.47, 2.48, 2.49, 2.5, 2.63], "Ta": [2.54]}, "next_atom_beyond_those_A": 3.35, "Voronoi_volume_A3": 11.9}, "nearest_atom_to_that_site_now_A": 2.13, "Al_to_that_A": 2.29, "over_the_lowest_form_eV": {"r²SCAN": 0.02}}, {"form": "D", "Al": {"height_A": -1.26, "neighbours_A": {"Cu": [2.39, 2.44, 2.48, 2.48, 2.52, 2.53, 2.57, 2.66, 2.81], "Ta": [2.78, 2.81]}, "next_atom_beyond_those_A": 3.42, "Voronoi_volume_A3": 12.8, "from_the_nearest_Cu_site_A": 0.13, "Bader_charge_e": 1.41}, "emptiest_Cu_site_before_it_was_emptied": {"height_A": -1.41, "neighbours_A": {"Cu": [2.41, 2.42, 2.43, 2.45, 2.46, 2.49, 2.5, 2.53, 2.62], "Ta": [2.53]}, "next_atom_beyond_those_A": 3.44, "Voronoi_volume_A3": 11.8}, "nearest_atom_to_that_site_now_A": 2.26, "Al_to_that_A": 4.2, "over_the_lowest_form_eV": {"r²SCAN": 0.25}}], "lowest_form_over_the_lowest_state_of_Al_here_eV": {"r²SCAN": 0.46, "PBEsol": 0.54, "RPBE": 0.53}, "main_hops": [{"hop": 1, "between_forms": ["C", "D"], "atoms_that_move_A": [["Al", 2.53], ["Cu", 2.52], ["Cu", 2.3]], "Al_at_the_top": {"height_A": -1.28, "neighbours_A": {"Cu": [2.32, 2.38, 2.45, 2.57, 2.6, 2.65], "Ta": [2.72]}, "next_atom_beyond_those_A": 3.02, "Voronoi_volume_A3": 14.9, "Bader_charge_e": 1.26}, "top_over_its_two_ends_eV": {"r²SCAN": [1.17, 0.94]}, "top_over_the_lowest_form_eV": {"r²SCAN": 1.19}}], "lowest_route_along_[-101]": {"highest_hop": 1, "migration_barrier_eV": {"r²SCAN": 1.19, "PBEsol": 1.08, "RPBE": 0.91}}, "lowest_route_along_[1-21]": {"highest_hop": 1, "migration_barrier_eV": {"r²SCAN": 1.19, "PBEsol": 1.08, "RPBE": 0.91}}}, {"defect": "Al as an interstitial, or on a site beside an interstitial Cu atom", "not_calculated": "The learned potential put this defect's forms, and any routes that it found, over 1 eV above another's."}], "result": {"in the perfect crystal": {"carried_in_r²SCAN_by": "Al in place of Cu, with one Cu vacancy", "activation_energy_eV": {"r²SCAN": 1.88, "PBEsol": 1.98, "RPBE": 1.63}}, "along [-101]": {"carried_in_r²SCAN_by": "Al in place of Cu, with one Cu vacancy", "activation_energy_eV": {"r²SCAN": 1.65, "PBEsol": 1.62, "RPBE": 1.44}}, "along [1-21]": {"carried_in_r²SCAN_by": "Al in place of Cu, with one Cu vacancy", "activation_energy_eV": {"r²SCAN": 1.65, "PBEsol": 1.62, "RPBE": 1.44}}, "segregation_energy_eV_negative_if_bound": {"r²SCAN": -0.1, "PBEsol": -0.04, "RPBE": -0.1}, "easiest_top_over_the_lowest_state_in_the_perfect_crystal_eV": {"r²SCAN": 1.55, "PBEsol": 1.58, "RPBE": 1.34}, "easiest_direction_less_the_perfect_crystal_eV": {"r²SCAN": -0.23, "PBEsol": -0.36, "RPBE": -0.2}, "agreement": "The methods agree on the sign. In r²SCAN, PBEsol and RPBE the activation energy is lower along the interface. They span 0.16 eV, or 44% of the largest.", "with_the_segregation_energy_counted": {"about": "That difference plus the segregation energy is the change in the activation energy of the flux of Al, while it's dilute and in equilibrium with the perfect crystal. A strongly bound one soon fills its sites, and then gains less.", "easiest_direction_less_the_perfect_crystal_eV": {"r²SCAN": -0.34, "PBEsol": -0.4, "RPBE": -0.3}, "agreement": "The methods agree on the sign. In r²SCAN, PBEsol and RPBE that flux has a lower activation energy along the interface. They span 0.10 eV, or 25% of the largest."}, "log10_rates": {"about": "The common logarithm of (kT/h) exp(−E/kT), per second, with that activation energy as E. The prefactor is assumed, and entropies and correlation are left out, so it may be off by a few powers of ten.", "at_100_C": {"easiest direction": {"r²SCAN": -9.4, "PBEsol": -9.0, "RPBE": -6.6, "spread": 2.8}, "perfect crystal": {"r²SCAN": -12.5, "PBEsol": -13.9, "RPBE": -9.1, "spread": 4.8}}, "at_400_C": {"easiest direction": {"r²SCAN": 0.8, "PBEsol": 1.0, "RPBE": 2.4, "spread": 1.6}, "perfect crystal": {"r²SCAN": -0.9, "PBEsol": -1.7, "RPBE": 0.9, "spread": 2.6}}}}, "structures": {"of": "Al in place of Cu, with one Cu vacancy, at the interface, relaxed in r²SCAN", "cell_A": [[7.5846, 4.379, 0.0], [-2.5282, 8.7579, 0.0], [0.9129, 1.7468, 23.9855]], "interface_at_z_A": 11.99, "symbols": "Ta Ta Ta Ta Ta Ta Ta Ta Ta Ta Cu Cu Cu Cu Cu Cu Cu Cu Cu Cu Cu Cu Cu Cu Ta Ta Ta Ta Ta Ta Ta Ta Ta Ta Ta Ta Ta Ta Ta Ta Ta Ta Ta Ta Ta Ta Ta Ta Ta Ta Ta Ta Ta Ta Cu Cu Cu Cu Cu Cu Cu Cu Cu Cu Cu Cu Cu Cu Cu Cu Cu Cu Cu Cu Cu Cu Cu Cu Cu Cu Cu Cu Cu Cu Cu Cu Cu Cu Cu Cu Cu Cu Cu Cu Cu Cu Cu Cu Cu Cu Cu Cu Cu Cu Cu Cu Cu Cu Cu Cu Cu Cu Cu Cu Cu Cu Cu Cu Cu Cu Cu Cu Cu Cu Cu Cu Cu Cu Cu Cu Cu Cu Cu Cu Cu Cu Al", "lowest_form_A": [[3.62, 4.77, 20.0], [0.04, 10.9, 20.0], [2.33, 9.19, 20.1], [1.36, 6.51, 20.11], [0.34, 3.87, 20.05], [6.9, 5.65, 20.02], [3.34, 11.82, 20.03], [-0.98, 8.27, 20.04], [5.62, 10.02, 20.08], [4.63, 7.39, 20.05], [4.9, 8.84, 22.41], [6.29, 11.15, 22.4], [5.03, 13.2, 22.3], [6.22, 6.82, 22.32], [1.11, 6.77, 22.62], [0.08, 9.01, 22.3], [1.11, 2.26, 22.24], [7.39, 9.02, 22.46], [2.48, 8.84, 22.6], [1.38, 11.19, 22.22], [2.27, 4.45, 22.22], [3.82, 10.99, 22.42], [5.09, 4.63, 22.24], [3.55, 6.62, 22.31], [6.24, 7.91, 13.15], [5.24, 5.28, 13.09], [4.99, 12.26, 13.11], [3.98, 9.64, 13.22], [2.96, 6.98, 13.18], [1.88, 4.37, 13.15], [0.93, 1.74, 13.08], [1.67, 11.38, 12.87], [0.72, 8.72, 13.15], [-0.33, 6.12, 13.17], [0.3, 3.92, 15.44], [6.89, 5.67, 15.4], [-0.96, 8.3, 15.42], [5.61, 10.06, 15.47], [4.6, 7.42, 15.46], [3.59, 4.79, 15.39], [0.08, 10.92, 15.34], [3.32, 11.81, 15.36], [2.34, 9.18, 15.46], [1.33, 6.55, 15.47], [1.96, 4.35, 17.73], [0.95, 1.71, 17.71], [0.7, 8.72, 17.76], [-0.31, 6.09, 17.8], [6.25, 7.84, 17.76], [5.24, 5.22, 17.71], [1.7, 11.35, 17.7], [4.99, 12.23, 17.74], [3.97, 9.61, 17.78], [2.96, 6.98, 17.79], [5.33, 6.41, 0.51], [-1.01, 4.23, 0.6], [5.37, 10.83, 0.46], [6.61, 4.22, 0.4], [1.54, 4.2, 0.51], [0.27, 6.45, 0.61], [-0.95, 8.66, 0.38], [0.27, 2.03, 0.42], [2.82, 6.37, 0.56], [1.55, 8.64, 0.52], [2.83, 2.08, 0.35], [4.1, 8.59, 0.52], [2.82, 10.8, 0.42], [4.08, 4.23, 0.41], [6.64, 5.68, 2.52], [0.3, 3.48, 2.57], [-0.98, 5.68, 2.62], [5.38, 12.27, 2.5], [2.85, 3.49, 2.52], [1.55, 5.67, 2.6], [0.29, 7.9, 2.58], [1.59, 1.32, 2.48], [4.1, 5.66, 2.57], [2.81, 7.86, 2.58], [1.57, 10.08, 2.53], [5.34, 7.85, 2.6], [4.09, 10.06, 2.53], [5.38, 3.5, 2.5], [1.56, 7.13, 4.65], [2.84, 9.31, 4.62], [4.12, 2.76, 4.59], [2.84, 4.94, 4.63], [5.35, 9.31, 4.66], [4.12, 11.5, 4.58], [5.38, 4.94, 4.59], [4.08, 7.12, 4.64], [-0.96, 7.13, 4.65], [0.34, 0.57, 4.57], [6.63, 7.13, 4.62], [0.32, 9.33, 4.62], [1.6, 2.76, 4.6], [0.3, 4.93, 4.66], [2.83, 6.38, 6.72], [4.1, 8.56, 6.73], [2.86, 10.74, 6.66], [4.12, 4.21, 6.66], [6.64, 8.58, 6.72], [5.37, 10.74, 6.72], [6.66, 4.19, 6.62], [5.37, 6.4, 6.66], [0.32, 6.38, 6.74], [-0.94, 8.57, 6.69], [0.33, 2.02, 6.64], [1.58, 8.57, 6.71], [2.87, 2.02, 6.68], [1.59, 4.2, 6.7], [4.14, 5.68, 8.74], [5.42, 7.85, 8.79], [4.1, 9.98, 8.81], [2.86, 12.18, 8.65], [0.36, 3.45, 8.75], [-0.92, 5.65, 8.82], [5.34, 12.18, 8.74], [6.66, 5.64, 8.65], [1.6, 5.62, 8.84], [0.32, 7.84, 8.79], [1.57, 1.3, 8.7], [2.84, 7.79, 8.84], [1.58, 10.05, 8.77], [2.91, 3.49, 8.76], [5.43, 4.79, 10.62], [6.77, 6.97, 10.78], [5.42, 9.38, 10.95], [3.87, 11.37, 10.89], [1.79, 2.83, 10.83], [0.32, 4.78, 10.91], [-1.03, 7.18, 10.85], [5.33, 13.62, 10.77], [3.05, 5.0, 10.92], [1.44, 6.98, 10.98], [0.2, 9.4, 10.76], [4.31, 7.16, 10.94], [2.65, 9.18, 10.91]], "top_of_the_easiest_route_A": [[3.62, 4.77, 20.0], [0.04, 10.9, 20.0], [2.33, 9.19, 20.1], [1.36, 6.51, 20.11], [0.34, 3.87, 20.05], [6.9, 5.65, 20.02], [3.34, 11.82, 20.03], [-0.98, 8.27, 20.04], [5.62, 10.02, 20.08], [4.63, 7.39, 20.05], [4.9, 8.84, 22.41], [6.29, 11.15, 22.4], [5.03, 13.2, 22.3], [6.22, 6.82, 22.32], [1.11, 6.77, 22.62], [0.08, 9.01, 22.3], [1.11, 2.26, 22.24], [7.39, 9.02, 22.46], [2.48, 8.84, 22.6], [1.38, 11.19, 22.22], [2.27, 4.45, 22.22], [3.82, 10.99, 22.42], [5.09, 4.63, 22.24], [3.55, 6.62, 22.31], [6.12, 7.68, 13.12], [5.19, 4.98, 13.08], [4.94, 11.96, 13.14], [3.88, 9.42, 13.23], [2.94, 6.81, 13.18], [1.85, 4.21, 13.11], [0.88, 1.51, 12.94], [1.53, 11.14, 13.1], [0.64, 8.51, 13.19], [-0.39, 5.92, 13.19], [0.25, 3.77, 15.41], [6.86, 5.52, 15.35], [-1.0, 8.15, 15.45], [5.57, 9.9, 15.49], [4.58, 7.27, 15.45], [3.55, 4.64, 15.4], [-0.03, 10.78, 15.37], [3.28, 11.65, 15.41], [2.27, 9.03, 15.48], [1.28, 6.4, 15.47], [1.94, 4.28, 17.72], [0.92, 1.65, 17.7], [0.67, 8.66, 17.77], [-0.34, 6.02, 17.81], [6.23, 7.78, 17.75], [5.22, 5.15, 17.71], [1.67, 11.29, 17.72], [4.97, 12.17, 17.75], [3.95, 9.55, 17.8], [2.95, 6.91, 17.78], [5.37, 6.52, 0.52], [-0.97, 4.33, 0.61], [5.42, 10.94, 0.45], [6.65, 4.34, 0.4], [1.58, 4.32, 0.52], [0.3, 6.55, 0.61], [-0.91, 8.77, 0.36], [0.31, 2.15, 0.42], [2.86, 6.49, 0.58], [1.6, 8.74, 0.51], [2.87, 2.19, 0.33], [4.14, 8.7, 0.52], [2.87, 10.91, 0.42], [4.12, 4.35, 0.41], [6.72, 5.88, 2.52], [0.38, 3.68, 2.59], [-0.91, 5.88, 2.62], [5.46, 12.47, 2.48], [2.93, 3.7, 2.52], [1.62, 5.87, 2.61], [0.37, 8.09, 2.56], [1.68, 1.53, 2.46], [4.18, 5.87, 2.58], [2.9, 8.07, 2.59], [1.66, 10.28, 2.51], [5.42, 8.05, 2.62], [4.17, 10.26, 2.54], [5.46, 3.7, 2.5], [1.67, 7.42, 4.65], [2.96, 9.61, 4.64], [4.25, 3.05, 4.59], [2.95, 5.23, 4.61], [5.46, 9.59, 4.68], [4.24, 11.8, 4.58], [5.51, 5.24, 4.59], [4.21, 7.41, 4.67], [-0.85, 7.42, 4.63], [0.46, 0.87, 4.55], [6.75, 7.42, 4.65], [0.45, 9.63, 4.58], [1.72, 3.05, 4.6], [0.4, 5.22, 4.67], [2.98, 6.78, 6.7], [4.27, 8.94, 6.78], [3.02, 11.14, 6.69], [4.28, 4.59, 6.63], [6.78, 8.94, 6.77], [5.53, 11.11, 6.7], [6.84, 4.58, 6.6], [5.54, 6.77, 6.7], [0.44, 6.76, 6.74], [-0.76, 8.97, 6.64], [0.5, 2.39, 6.66], [1.74, 8.96, 6.72], [3.02, 2.4, 6.66], [1.75, 4.59, 6.67], [4.26, 6.15, 8.7], [5.61, 8.27, 8.95], [4.32, 10.5, 8.86], [3.1, 12.74, 8.65], [0.6, 3.92, 8.73], [-0.75, 6.08, 8.86], [5.63, 12.63, 8.64], [6.89, 6.11, 8.73], [1.79, 6.12, 8.76], [0.5, 8.29, 8.78], [1.78, 1.7, 8.76], [3.02, 8.34, 8.83], [1.76, 10.54, 8.77], [3.1, 3.95, 8.69], [7.35, 7.52, 10.87], [5.58, 9.85, 11.06], [2.15, 3.18, 10.77], [0.64, 5.4, 10.84], [-0.82, 7.67, 10.97], [2.97, 14.8, 10.75], [3.13, 5.46, 10.87], [1.71, 7.6, 10.88], [0.49, 9.78, 10.85], [4.14, 7.88, 10.99], [2.94, 9.99, 10.88], [2.12, 12.28, 10.79], [4.58, 13.12, 10.71]]}, "notes_on_the_results": {"doubts": ["For Al in place of Cu, with one Cu vacancy, at the interface: at its highest point in either direction the two sides have sheared by 0.6 Å, which one defect couldn't do to a wide interface, so that barrier may depend on the cell's width.", "For Al in place of Cu, with one Cu vacancy, at the interface: its highest hop along [-101] moves 3 atoms at once, by 7.3 Å in all, in a cell only 8.8 Å wide, so its barrier may depend on that width.", "For Al in place of Cu, with one Cu vacancy, at the interface: its highest hop along [1-21] moves 3 atoms at once, by 7.3 Å in all, in a cell only 8.8 Å wide, so its barrier may depend on that width."]}, "run_times": ["search for forms and paths on the learned potential PET-MAD, 16 runs (107 to 138 atoms): 3 to 5,005 s each on 8 vCPUs (AMD EPYC, Intel Xeon).", "search for forms and paths on the learned potential PET-MAD, 2 runs (137 to 139 atoms): 4,722 to 8,494 s each on 16 vCPUs (AMD EPYC).", "r²SCAN relaxations of forms, paths and saddles in the DFT code, 41 runs (107 to 138 atoms): 97 to 16,866 s each on 8 vCPUs (AMD EPYC, Intel Xeon).", "r²SCAN single point, with a search for lower electronic states, in the DFT code, 4 runs (107 to 138 atoms): 43 to 60 s each on one H100.", "PBEsol stresses of the perfect crystal, for its lattice, in the DFT code (1 atoms): 4 s on 16 vCPUs (AMD EPYC).", "PBEsol single point, with a search for lower electronic states, in the DFT code, 5 runs (137 to 138 atoms): 26 to 43 s each on one H100.", "RPBE stresses of the perfect crystal, for its lattice, in the DFT code (1 atoms): 5 s on 16 vCPUs (AMD EPYC).", "RPBE single point, with a search for lower electronic states, in the DFT code, 5 runs (137 to 138 atoms): 31 to 38 s each on one H100.", "r²SCAN single point, with a search for lower electronic states, in the DFT code, 6 runs (108 to 137 atoms): 371 to 2,125 s each on 16 vCPUs (AMD EPYC, AMD EPYC 9755, Intel Xeon 6975P-C).", "r²SCAN single point, with a search for lower electronic states, in the DFT code, 5 runs (107 to 138 atoms): 30 to 64 s each on one H200.", "PBEsol single point, with a search for lower electronic states, in the DFT code (138 atoms): 25 s on one H200.", "RPBE single point, with a search for lower electronic states, in the DFT code (138 atoms): 27 s on one H200.", "PBEsol single point, with a search for lower electronic states, in the DFT code, 5 runs (107 to 108 atoms): 311 to 351 s each on 8 vCPUs (AMD EPYC).", "RPBE single point, with a search for lower electronic states, in the DFT code, 5 runs (107 to 108 atoms): 339 to 349 s each on 8 vCPUs (AMD EPYC)."]}